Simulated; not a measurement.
{"material": "P-3m1 ThCu₂P₂(0001) on F-43m AlP(111)A", "family": "junctions of semiconductors and insulators", "design": {"substrate": "AlP", "film": "ThCu2P2", "fit": 1}, "method": "One abrupt interface between two stoichiometric slabs in vacuum, at 0 K, with the film strained to the substrate. Indices are on the axes of each space group's standard setting. Each crystal was relaxed beforehand in r²SCAN+rVV10 in VASP. The learned potential PET-MAD ranked its faces and endings, and with D3 chose the arrangement, and but for magnetic metals and some other magnets set the film's thinning and inner displacements and each slab's far face, which DFT holds as they are. r²SCAN+rVV10 in our DFT code (PAW, 480 eV, dipole correction) relaxed up to 6 Å on each side of the interface, and the same atoms of each slab alone, for up to three pairs of endings. The values are those of the pair with the highest work of separation less the cost of its two cuts, which is the potential's less what the bare slabs gain in DFT. Band edges are those of the unstrained bulk crystals in HSE06, plus any spin–orbit shift from r²SCAN in VASP, lined up by the atoms' potentials in each slab's middle, and followed to the interface along any field there.", "check_against_measurements": {"summary": "The valence offsets were compared with published measurements on 103 pairs, whatever face was measured, and the conduction offsets on 40, many of them derived from measured gaps. They were 0.91 and 0.93 eV off (root mean square). Half of the valence offsets were within 0.38 eV, but 19 missed by over 1 eV, and the worst by 3.9 eV. Sorted afterwards, those with a face that is said to be made neutral by a partly filled plane, or with a warning of a field, did no better than predicting no change, and those with a gap of over 6 eV were about 1.2 eV off. The work and the dipole are unchecked. About a fifth of the library was added after this comparison: most of its magnets, ordered alloys and semimetals, every crystal of over 24 atoms, and those with Pr, Nd or a noble gas.", "properties": {"valence offset": {"bar": "missed, with a mean error in a change of 0.92 eV, against a bar of 0.35 and 1.76 for predicting no change", "least_change_taken_as_resolved": "0.95 eV"}, "conduction offset": {"bar": "missed, with a mean error in a change of 0.70 eV, against a bar of 0.35 and 1.42 for predicting no change", "least_change_taken_as_resolved": "0.95 eV"}}}, "known_limit": "Our DFT code often warns that a k-mesh, which is shifted off Γ, lacks the crystal's symmetry. For 107 bulk crystals with that warning, the HSE06 gaps were within 0.1 eV of VASP's. Its effect on the slabs is untested.", "warnings": ["Nothing tests how far the two crystals would react in time, or whether this interface could be grown. Other faces, endings or oxygen contents can give very different values."], "caution": "Some of these results are doubtful; see the notes after them.", "substrate": {"formula": "AlP", "space_group": "F-43m", "lattice_lengths_A": [5.464, 5.464, 5.464], "face": "(111)A", "cells_in_the_ending": 4, "outer_planes_before_relaxing": "Al₃, P₄ at 0.8 Å", "on_the_relaxed_bare_face": "each element's outermost atom lies at a depth of 0.0 Å for Al and 0.1 Å for P", "hse06_gap_eV": 2.27, "r2scan_rvv10_gap_without_spin_orbit_coupling_eV": 1.86, "spin_orbit_coupling_included": false, "bare_ionisation_energy_eV": 5.39, "bare_electron_affinity_eV": 3.12}, "film": {"formula": "ThCu2P2", "space_group": "P-3m1", "lattice_lengths_A": [3.998, 3.998, 6.475], "face": "(0001)", "cells_in_the_ending": 1, "outer_planes_before_relaxing": "Cu, P at 0.6 Å, Th at 2.4 Å", "on_the_relaxed_bare_face": "each element's outermost atom lies at a depth of 0.0 Å for Cu, 0.3 Å for P and 2.2 Å for Th", "note": "The lattice lengths are the unstrained crystal's, and the bare levels the strained film's.", "hse06_gap_eV": 0.35, "r2scan_rvv10_gap_without_spin_orbit_coupling_eV": 0.2, "spin_orbit_coupling_included": true, "bare_ionisation_energy_eV": 4.74, "bare_electron_affinity_eV": 4.39}, "fit": "4 cells of ThCu₂P₂(0001) on 4 of AlP(111)A, with [2-1-10] along [10-1], in 51.7 Å² and 136 atoms; the film is strained by −3.4% and −3.4% in the plane and +2.5% along its normal", "values": {"valence_offset_eV": 0.7, "conduction_offset_eV": -1.22, "work_of_separation_J_per_m2": 1.49, "shortest_distance_across_A": 2.37, "interface_dipole_eV": 0.05, "alignment": "straddling (type I), with the lower conduction edge in ThCu₂P₂ and the higher valence edge in ThCu₂P₂"}, "standard_errors": {}, "definitions": {"valence_offset_eV": "The film's valence edge less the substrate's.", "conduction_offset_eV": "The film's conduction edge less the substrate's.", "work_of_separation_J_per_m2": "The energy to part the interface into two relaxed slabs, with the film still strained.", "shortest_distance_across_A": "The shortest distance between an atom of the substrate and one of the film.", "interface_dipole_eV": "How far joining raises the film's levels against the substrate's, from where a common vacuum level puts them."}, "search": ["the learned potential PET-MAD, with D3's dispersion, relaxed 32 placings of 2 pairs of endings, and has a work of separation of 1.66 J/m² for this one", "AlP(111)A is made neutral by a partly filled outer plane, and ends, before relaxing and in 4 cells of its face, in Al₃, P₄ at 0.8 Å", "ThCu₂P₂ ends, before relaxing and in one cell of its face, in Cu, P at 0.6 Å, Th at 2.4 Å"], "other_endings": ["in the same DFT with AlP ending in P, Al₄ at 2.4 Å, which ranks 0.76 J/m² behind: valence offset +1.17 eV, conduction offset −0.75 eV, dipole −0.65 eV and work of separation 0.93 J/m², with a bare ionisation energy of 6.55 eV for AlP and P–P nearest across (its joined cell's furthest atom, of P, moved 1.89 Å; less sure, for a field in a slab, next to no gap in the joined cell, states deep in a bare slab's gap, a rearranged joined cell and a rearranged bare slab)"], "bonding": "shortest distance across 2.37 Å (Cu–P, the film's atom first); contacts within 1.17 times their covalent radii and 0.7 Å of both atoms' shortest: Cu–P 7.7 per nm² at 2.37–2.43 Å, P–Al 5.8 per nm² at 2.55–2.56 Å, Cu–Al 7.7 per nm² at 2.83–2.90 Å", "structure": {"cell_A": [[7.727, 0.0, 0.0], [3.863, 6.692, 0.0], [0.0, 0.0, 60.48]], "symbols": "Al P P P P Al Al Al Al P P P P Al Al Al Al P P P P Al Al Al Al P P P P Al Al Al Al P P P P Al Al Al Al P P P P Al Al Al Al P P P P Al Al Al Cu P Th P Cu Cu P Th P Cu Cu P Th P Cu Cu P Th P Cu Cu P Th P Cu Cu P Th P Cu Cu P Th P Cu Cu P Th P Cu Cu P Th P Cu Cu P Th P Cu Cu P Th P Cu Cu P Th P Cu Cu P Th P Cu Cu P Th P Cu Cu P Th P Cu Cu P Th P Cu", "substrate_atoms": 56, "positions_from_the_learned_potential_A": [[1.93, 1.12, 6.92], [3.77, 2.18, 7.82], [5.79, 5.69, 7.81], [7.82, 2.18, 7.81], [9.66, 5.58, 7.64], [11.44, 6.61, 8.69], [9.66, 3.51, 8.69], [7.87, 6.61, 8.69], [5.79, 3.35, 8.34], [5.79, 3.35, 10.8], [7.73, 6.69, 11.03], [9.66, 3.35, 11.03], [11.58, 6.69, 11.03], [1.93, 1.12, 11.75], [3.86, 4.46, 11.75], [5.8, 1.12, 11.75], [7.73, 4.46, 11.75], [7.73, 4.46, 14.12], [5.8, 1.12, 14.12], [3.86, 4.46, 14.12], [1.93, 1.12, 14.12], [3.86, 2.23, 14.91], [5.8, 5.58, 14.91], [7.73, 2.23, 14.91], [9.66, 5.58, 14.91], [9.66, 5.58, 17.27], [7.73, 2.23, 17.27], [5.8, 5.58, 17.27], [3.86, 2.23, 17.27], [5.8, 3.35, 18.06], [7.73, 6.69, 18.06], [1.93, 3.35, 18.06], [3.86, 6.69, 18.06], [0.0, 0.0, 20.43], [1.93, 3.35, 20.43], [7.73, 6.69, 20.43], [5.8, 3.35, 20.43], [7.73, 4.46, 21.22], [5.8, 1.12, 21.22], [3.86, 4.46, 21.22], [1.93, 1.12, 21.22], [1.92, 1.12, 23.57], [3.86, 4.47, 23.57], [5.81, 1.12, 23.58], [7.73, 4.47, 23.59], [9.67, 5.59, 24.39], [7.73, 2.24, 24.39], [5.79, 5.59, 24.39], [3.86, 2.23, 24.29], [3.85, 2.15, 26.67], [5.63, 5.58, 26.72], [7.72, 1.95, 26.72], [9.8, 5.58, 26.72], [9.54, 3.32, 27.2], [7.71, 6.51, 27.2], [5.89, 3.33, 27.2], [9.68, 3.4, 53.56], [3.88, 2.29, 53.32], [1.95, 1.17, 51.44], [9.68, 3.4, 49.64], [3.88, 2.29, 48.99], [9.68, 3.4, 47.26], [3.88, 2.29, 46.62], [1.95, 1.17, 44.81], [9.68, 3.4, 42.99], [3.88, 2.29, 42.35], [9.68, 3.4, 40.62], [3.88, 2.29, 39.98], [1.95, 1.17, 38.17], [9.68, 3.4, 36.35], [3.88, 2.29, 35.71], [9.68, 3.4, 33.94], [3.88, 2.29, 33.32], [1.95, 1.17, 31.52], [9.67, 3.41, 29.69], [3.88, 2.3, 29.15], [5.81, 3.4, 53.56], [7.74, 2.29, 53.32], [5.81, 1.17, 51.44], [5.82, 3.4, 49.64], [7.75, 2.29, 48.99], [5.82, 3.4, 47.26], [7.75, 2.29, 46.62], [5.82, 1.17, 44.81], [5.82, 3.4, 42.99], [7.75, 2.29, 42.35], [5.82, 3.4, 40.62], [7.75, 2.29, 39.98], [5.82, 1.17, 38.17], [5.82, 3.4, 36.35], [7.75, 2.29, 35.71], [5.82, 3.4, 33.94], [7.74, 2.28, 33.31], [5.81, 1.16, 31.52], [5.82, 3.41, 29.69], [7.75, 2.23, 29.09], [3.88, 0.06, 53.56], [9.68, 5.63, 53.32], [7.74, 4.52, 51.44], [3.88, 0.05, 49.64], [9.68, 5.63, 48.99], [3.89, 0.06, 47.26], [9.68, 5.63, 46.62], [7.75, 4.52, 44.81], [3.88, 0.05, 42.99], [9.68, 5.63, 42.35], [3.89, 0.06, 40.62], [9.68, 5.63, 39.98], [7.75, 4.52, 38.17], [3.88, 0.05, 36.35], [9.68, 5.63, 35.71], [3.88, 0.06, 33.94], [9.68, 5.63, 33.31], [7.74, 4.51, 31.53], [3.88, 0.05, 29.69], [9.73, 5.68, 29.1], [7.74, 0.06, 53.56], [5.81, 5.63, 53.32], [3.88, 4.52, 51.44], [7.75, 0.05, 49.64], [5.82, 5.63, 48.99], [7.75, 0.06, 47.26], [5.82, 5.63, 46.62], [3.88, 4.52, 44.81], [7.75, 0.05, 42.99], [5.82, 5.63, 42.35], [7.75, 0.06, 40.62], [5.82, 5.63, 39.98], [3.88, 4.52, 38.17], [7.75, 0.05, 36.35], [5.82, 5.63, 35.71], [7.75, 0.05, 33.95], [5.81, 5.63, 33.31], [3.88, 4.52, 31.52], [7.74, 0.06, 29.8], [5.76, 5.68, 29.1]], "relaxed_positions_A": [[1.93, 1.12, 6.92], [3.77, 2.18, 7.82], [5.79, 5.69, 7.81], [7.82, 2.18, 7.81], [9.66, 5.58, 7.64], [11.44, 6.61, 8.69], [9.66, 3.51, 8.69], [7.87, 6.61, 8.69], [5.79, 3.35, 8.34], [5.79, 3.35, 10.8], [7.73, 6.69, 11.03], [9.66, 3.35, 11.03], [11.58, 6.69, 11.03], [1.93, 1.12, 11.75], [3.86, 4.46, 11.75], [5.8, 1.12, 11.75], [7.73, 4.46, 11.75], [7.73, 4.46, 14.12], [5.8, 1.12, 14.12], [3.86, 4.46, 14.12], [1.93, 1.12, 14.12], [3.86, 2.23, 14.91], [5.8, 5.58, 14.91], [7.73, 2.23, 14.91], [9.66, 5.58, 14.91], [9.66, 5.58, 17.27], [7.73, 2.23, 17.27], [5.8, 5.58, 17.27], [3.86, 2.23, 17.27], [5.8, 3.35, 18.06], [7.73, 6.69, 18.06], [1.93, 3.35, 18.06], [3.86, 6.69, 18.06], [0.0, 0.0, 20.43], [1.93, 3.35, 20.43], [7.73, 6.69, 20.43], [5.8, 3.35, 20.43], [7.73, 4.46, 21.22], [5.8, 1.12, 21.22], [3.86, 4.46, 21.22], [1.93, 1.12, 21.22], [1.92, 1.12, 23.58], [3.87, 4.47, 23.58], [5.81, 1.12, 23.58], [7.73, 4.48, 23.6], [9.67, 5.59, 24.41], [7.73, 2.24, 24.41], [5.79, 5.59, 24.4], [3.87, 2.23, 24.3], [3.85, 2.13, 26.69], [5.61, 5.57, 26.74], [7.71, 1.91, 26.73], [9.81, 5.57, 26.75], [9.53, 3.31, 27.17], [7.71, 6.46, 27.17], [5.9, 3.31, 27.17], [9.66, 3.4, 53.56], [3.87, 2.28, 53.32], [1.94, 1.17, 51.44], [9.67, 3.4, 49.64], [3.87, 2.28, 48.99], [9.67, 3.4, 47.26], [3.87, 2.28, 46.62], [1.94, 1.17, 44.81], [9.67, 3.4, 42.99], [3.87, 2.28, 42.35], [9.67, 3.4, 40.62], [3.87, 2.28, 39.98], [1.94, 1.17, 38.17], [9.67, 3.4, 36.35], [3.87, 2.28, 35.71], [9.67, 3.4, 33.97], [3.88, 2.29, 33.35], [1.94, 1.17, 31.54], [9.66, 3.42, 29.71], [3.88, 2.31, 29.11], [5.8, 3.4, 53.56], [7.73, 2.28, 53.32], [5.8, 1.17, 51.44], [5.8, 3.4, 49.64], [7.74, 2.28, 48.99], [5.81, 3.4, 47.26], [7.74, 2.28, 46.62], [5.81, 1.17, 44.81], [5.81, 3.4, 42.99], [7.74, 2.28, 42.35], [5.81, 3.4, 40.62], [7.74, 2.28, 39.98], [5.81, 1.17, 38.17], [5.81, 3.4, 36.35], [7.74, 2.28, 35.71], [5.81, 3.4, 33.97], [7.74, 2.29, 33.34], [5.81, 1.17, 31.54], [5.82, 3.42, 29.71], [7.74, 2.25, 29.08], [3.87, 0.05, 53.56], [9.66, 5.63, 53.32], [7.73, 4.51, 51.44], [3.87, 0.05, 49.64], [9.67, 5.63, 48.99], [3.87, 0.05, 47.26], [9.67, 5.63, 46.62], [7.74, 4.51, 44.81], [3.87, 0.05, 42.99], [9.67, 5.63, 42.35], [3.87, 0.05, 40.62], [9.67, 5.63, 39.98], [7.74, 4.51, 38.17], [3.87, 0.05, 36.35], [9.67, 5.63, 35.71], [3.88, 0.06, 33.97], [9.67, 5.63, 33.34], [7.74, 4.52, 31.54], [3.88, 0.06, 29.71], [9.73, 5.68, 29.11], [7.73, 0.05, 53.56], [5.8, 5.63, 53.32], [3.87, 4.51, 51.44], [7.74, 0.05, 49.64], [5.81, 5.63, 48.99], [7.74, 0.05, 47.26], [5.81, 5.63, 46.62], [3.87, 4.51, 44.81], [7.74, 0.05, 42.99], [5.81, 5.63, 42.35], [7.74, 0.05, 40.62], [5.81, 5.63, 39.98], [3.87, 4.51, 38.17], [7.74, 0.05, 36.35], [5.81, 5.63, 35.71], [7.74, 0.06, 33.98], [5.81, 5.63, 33.34], [3.88, 4.53, 31.53], [7.74, 0.07, 29.81], [5.76, 5.68, 29.1]], "largest_force_eV_per_A": 0.033}, "notes_on_the_results": {"warnings": ["AlP's bare levels, and so the dipole, are those of its partly filled plane, and may be far from a real surface's. So may the line-up, where the crystals hardly bond.", "In the slab of ThCu₂P₂, the elements' potentials have shifted from the bulk's by amounts that differ by 0.37 eV, and their mean places its edges.", "Alone, the slab of ThCu₂P₂ has states deep in its gap, as a face that isn't fully reconstructed does. Its bare levels, the dipole and the work may therefore be far from a real surface's, and so may the line-up where the crystals hardly bond.", "The joined cell has next to no gap in r²SCAN, so the offsets depend on how the states there are filled."]}, "run_times": ["structure search with the learned potential PET-MAD and D3 (136 atoms): 226 s on 16 vCPUs (Intel Xeon).", "r²SCAN+rVV10 potentials and edges of a bulk crystal in our DFT code, 2 runs (2 to 5 atoms): 8 to 12 s each on 16 vCPUs (AMD EPYC).", "HSE06 band edges of a bulk crystal in our DFT code, 2 runs (2 to 5 atoms): 4 to 13 s each on 16 vCPUs (AMD EPYC, Intel Xeon).", "r²SCAN+rVV10 relaxation of a slab in our DFT code, 6 runs (56 to 136 atoms): 70 to 3,912 s each on 16 vCPUs (Intel Xeon).", "r²SCAN+rVV10 single point of a slab in our DFT code, 5 runs (56 to 136 atoms): 17 to 309 s each on 16 vCPUs (AMD EPYC, Intel Xeon)."]}